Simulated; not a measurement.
{"formula": "Hf3Ru4Ga", "space_group": "R-3m", "property": "Bader charges", "method": {"name": "r²SCAN, with Bader's analysis of the density", "program": "our DFT code", "known_error": "In our tests on over 100 crystals, our DFT code's and VASP's mean charges of an element differed by 0.01 e in the median, and by about 0.3 e at most, in perchlorates, where our DFT code's match a calculation with all the electrons."}, "notes": ["Sites are numbered by element in the order of the structure's list, and are given only where an element's atoms differ by 0.05 e or more.", "A Bader charge is not an oxidation state: in a salt it's usually smaller, and in an alloy it also counts how the atoms share the space.", "Our own script averages the atoms' charges, and gives any maximum of the density on a bond between two like atoms of a non-metal or metalloid to those atoms.", "Electrons between the atoms, as in an electride, count as an atom's unless the density has a maximum there.", "The values leave out spin–orbit coupling."], "values": {"mean_charges_e": {"Hf": 1.59, "Ru": -1.25, "Ga": 0.24}, "charges_of_unlike_sites_e": {"Ru1": -1.19, "Ru2": -1.32}, "mean_basin_volumes_Å3": {"Hf": 12.4, "Ru": 19.4, "Ga": 13.2}}, "structure": {"cell": {"a": 4.499, "c": 21.899}, "sites": [["Hf", "3a", 0, 0, 0], ["Hf", "6c", 0, 0, 0.2449], ["Ru", "6c", 0, 0, 0.1237], ["Ru", "6c", 0, 0, 0.3757], ["Ga", "3b", 0, 0, 0.5]], "relaxed_in": "r²SCAN", "starting_structure": "a guess, made by putting other elements into another crystal's structure, and relaxing or resizing it with learned potentials"}, "ground_state": {"method": "r²SCAN", "program": "our DFT code", "energy_above_hull_meV_per_atom": 0, "magnetic_order": "none"}, "run_times": {"this_property": ["Our DFT code, r²SCAN single point with Bader charges (8 atoms, 864 k-points): 25 s on 4 vCPUs (AMD EPYC)."]}}